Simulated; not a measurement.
{"formula": "HfNiCu", "space_group": "Cmcm", "property": "plasma frequency and Fermi velocity", "method": {"name": "r²SCAN", "program": "The DFT code and BoltzTraP2 26.3.1", "known_error": "In our tests on 28 metals, its plasma frequencies missed the measured ones by 13% in the median and were mostly too high, most of all in the magnets Fe and FeSn, at 1.7 and 2.6 times the measured."}, "notes": ["BoltzTraP2 interpolated the bands from 1122 irreducible k-points. The sums over the Fermi surface are at 300 K, without spin–orbit coupling. The plasma frequency is Drude's, unscreened. All electrons are taken to have one mean free path λ, which isn't calculated. Correlations that make electrons heavier are left out."], "values": {"plasma_frequency_eV": 4.83, "rms_fermi_velocity_1e5_m_per_s": 5.29, "resistivity_times_mean_free_path_1e-16_ohm_m2": 11.9, "lowest_plasma_frequency_eV": 4.17, "highest_plasma_frequency_eV": 5.54, "resistivity_times_mean_free_path_along_best_axis_1e-16_ohm_m2": 9.78, "resistivity_times_mean_free_path_along_worst_axis_1e-16_ohm_m2": 15.1}, "structure": {"cell": {"a": 3.991, "b": 8.714, "c": 4.961}, "sites": [["Hf", "4c", 0, 0.2963, 0.25], ["Ni", "4c", 0, 0.5984, 0.25], ["Cu", "4a", 0, 0, 0]], "relaxed_in": "r²SCAN", "starting_structure": "a guess, made by putting other elements into another crystal's structure, and relaxing or resizing it with learned potentials"}, "ground_state": {"method": "r²SCAN", "program": "dft", "energy_above_hull_meV_per_atom": 0, "magnetic_order": "none"}, "notes_on_the_results": {"notes": ["The plasma frequency is 5.54 eV along a, 4.69 along c and 4.17 along b, with a root mean square of 4.83. On their own k-mesh, these sums have 0.46 states per eV and atom at the Fermi level.", "The resistivity times λ is 9.78 × 10⁻¹⁶ Ω m² along a, 11.8 along c and 15.1 along b, with a harmonic mean of 11.9."]}, "run_times": {"this_property": ["r²SCAN single point with band energies, 3 runs (6 atoms, 480 k-points): from 29 s (bands at 172 k-points) to 35 s (bands at 320 k-points) on 4 vCPUs, summing to 93 s.", "r²SCAN single point with band energies, 2 runs (6 atoms, 480 k-points): 13 s (bands at 414 k-points) and 18 s (bands at 1,122 k-points) on 16 vCPUs (AMD EPYC).", "BoltzTraP2, band interpolation and Boltzmann transport, 3 runs (6 atoms, 6 bands): from 5 s (172 irreducible k-points) to 10 s (1,122 irreducible k-points) on 4 vCPUs (Intel Xeon), summing to 23 s.", "Together these used 16 vCPU-minutes."]}}